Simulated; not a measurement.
{"series": "Adsorption of the compounds MH4 on bare anatase TiO₂(101)", "what_changes": "the central atom M", "about": "These values are gathered from the members' own records, and the series may have further members that aren't given here. A pair of members is compared in the methods that have both. The methods disagree on it if two put it in opposite orders, each by more than any stated margin, and it's otherwise too close to tell if one is within that margin. Signs are counted likewise. A percentage is null where the mean size is within the margin. Agreement between methods doesn't show that they're right.", "quantities": [{"quantity": "adsorption energy, in eV", "methods_and_checks": ["Plane-wave PAW DFT, with one adsorbate in a periodic slab's cell. A learned potential proposed the poses, r²SCAN+rVV10 relaxed the best, and the other functionals took its lowest structure, which they relaxed again on metals and left as it was elsewhere, so another form may be lower in them. Each value is for the lowest structure found in which the adsorbate stays whole, counted from the clean slab and the free adsorbate, and is negative for binding. A member that reacted in every start, or in effect in its lowest structure, is missing. Reactions weren't searched for and no barrier was calculated, so a member with no remark on a lower product may be only metastable too. Members can also differ in their cell, as each one's coverage shows, and unlike surfaces in their slab's thickness and in how fully they're ended."], "members": [{"member": "CH4", "note": "0.9 per nm²; H partly bonded to the surface's Ti at 2.60 Å", "r²SCAN+rVV10": -0.25, "rev-vdW-DF2": -0.19, "RPBE-D3": -0.25, "HSE06-D3": -0.27, "ωB97M-V": -0.26}, {"member": "SiH4", "note": "0.9 per nm²; H partly bonded to the surface's Ti at 2.25 Å; its class is unchecked against measurements", "r²SCAN+rVV10": -0.34, "rev-vdW-DF2": -0.28, "RPBE-D3": -0.3, "HSE06-D3": -0.43, "ωB97M-V": -0.35}, {"member": "GeH4", "note": "0.9 per nm²; H partly bonded to the surface's Ti at 2.30 Å; its class is unchecked against measurements", "r²SCAN+rVV10": -0.34, "rev-vdW-DF2": -0.29, "RPBE-D3": -0.36, "HSE06-D3": -0.44, "ωB97M-V": -0.36}], "agreement": {"margin": 0.05, "all methods": {"on_each_member's_sign": {"agree": 3, "disagree": 0}, "on_each_pair's_order": {"agree": 1, "disagree": 0, "too_close_to_tell": 2}}, "rev-vdW-DF2 against r²SCAN+rVV10": {"on_each_member's_sign": {"agree": 3, "disagree": 0}, "on_each_pair's_order": {"agree": 2, "disagree": 0, "too_close_to_tell": 1}, "mean_difference": 0.0567, "mean_absolute_difference_as_percent_of_the_mean_size": 18.3, "mean_absolute_difference_in_changes_between_members_as_percent_of_their_mean_size": 11.1}, "RPBE-D3 against r²SCAN+rVV10": {"on_each_member's_sign": {"agree": 3, "disagree": 0}, "on_each_pair's_order": {"agree": 1, "disagree": 0, "too_close_to_tell": 2}, "mean_difference": 0.00667, "mean_absolute_difference_as_percent_of_the_mean_size": 6.5, "mean_absolute_difference_in_changes_between_members_as_percent_of_their_mean_size": 66.7}, "HSE06-D3 against r²SCAN+rVV10": {"on_each_member's_sign": {"agree": 3, "disagree": 0}, "on_each_pair's_order": {"agree": 2, "disagree": 0, "too_close_to_tell": 1}, "mean_difference": -0.07, "mean_absolute_difference_as_percent_of_the_mean_size": 22.6, "mean_absolute_difference_in_changes_between_members_as_percent_of_their_mean_size": 88.9}, "ωB97M-V against r²SCAN+rVV10": {"on_each_member's_sign": {"agree": 3, "disagree": 0}, "on_each_pair's_order": {"agree": 2, "disagree": 0, "too_close_to_tell": 1}, "mean_difference": -0.0133, "mean_absolute_difference_as_percent_of_the_mean_size": 4.3, "mean_absolute_difference_in_changes_between_members_as_percent_of_their_mean_size": 11.1}}}]}